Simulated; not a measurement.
{"material": "Cmcm Fe₃Al₂Si₄(021) on Fm-3m NaF(100)", "family": "metals on semiconductors and insulators", "design": {"substrate": "NaF", "film": "Fe3Al2Si4", "fit": 1}, "method": "One abrupt interface between two stoichiometric slabs in vacuum, at 0 K, with the film strained to the substrate. Indices are on the axes of each space group's standard setting. Each crystal was relaxed beforehand in r²SCAN+rVV10 in VASP. The learned potential PET-MAD ranked its faces and endings, and with D3 chose the arrangement, and but for magnetic metals and some other magnets set the film's thinning and inner displacements and each slab's far face, which DFT holds as they are. r²SCAN+rVV10 in our DFT code (PAW, 480 eV, dipole correction) relaxed up to 6 Å on each side of the interface, and the same atoms of each slab alone, for up to three pairs of endings. The values are those of the pair with the highest work of separation less the cost of its two cuts, which is the potential's less what the bare slabs gain in DFT. Band edges are those of the unstrained bulk crystals in HSE06, plus any spin–orbit shift from r²SCAN in VASP, lined up by the atoms' potentials in each slab's middle, and followed to the interface along any field there.", "check_against_measurements": {"summary": "The barriers were compared with published measurements on 249 pairs, whatever face was measured and with a pair's two barriers related by its measured gap, and were 0.45 eV off for electrons and 0.53 for holes (root mean square), with the largest misses on wide gaps. Their differences between two substrates under one metal beat predicting none, though for electrons only narrowly without the gaps of over 5 eV, but those between two metals on one substrate didn't: they were 0.44 eV off against 0.38, though 70% of those measured at 0.2 eV or more had the right sign. The works were compared with those of 62 pairs, mostly from liquid drops on ceramics or glass and then raised by 28% (the median by which the solid metals' calculated surface energies exceed their liquids' measured surface tensions), and were 0.76 J/m² too high on average, most of all on nitrides, SiC and diamond, and their differences were worse than predicting none (1.04 against 0.54 J/m²). The dipole is unchecked. Where two metals' barriers were calculated to differ by 0.65 eV or more, the measured difference was typically a third of that, so a ranking of metals is the calculation's, and may not hold in real contacts. The 25 electron barriers that were calculated at 0.6 eV or less, with 1.5 eV or more for holes, were 0.5 eV too low on average. About a fifth of the library was added after this comparison: most of its magnets, ordered alloys and semimetals, every crystal of over 24 atoms, and those with Pr, Nd or a noble gas. Eleven electron barriers with those metals, seven of them Cr's, were then 0.77 eV off, or 0.43 without Cr on BN, which was 2.2 eV too low. Three more were stopped unfinished.", "properties": {"electron barrier": {"bar": "missed, with an error in a change of substrate of 0.63 eV, against a bar of 0.40 and 1.31 for predicting no change", "least_change_taken_as_resolved": "0.65 eV"}, "hole barrier": {"bar": "missed, with an error in a change of substrate of 0.80 eV, against a bar of 0.40 and 1.71 for predicting no change", "least_change_taken_as_resolved": "0.8 eV"}}, "failed": {"a barrier's change between two metals on one substrate": "an error of 0.44 eV, against a bar of 0.40 and 0.38 for predicting no change", "work of separation": "an error in a change of 1.04 J/m², against a bar of 0.45 and 0.54 for predicting no change"}}, "known_limit": "Against measurements of liquid metals on crystals with a gap, this method's works of separation did worse than predicting no change. They are those of ideal, clean faces, and can be many times the measured ones, above all on diamond, SiC and nitrides. Our DFT code often warns that a k-mesh, which is shifted off Γ, lacks the crystal's symmetry. For 107 bulk crystals with that warning, the HSE06 gaps were within 0.1 eV of VASP's. Its effect on the slabs is untested.", "warnings": ["Nothing tests how far the two crystals would react in time, or whether this interface could be grown. Other faces, endings or oxygen contents can give very different values."], "caution": "Some of these results are doubtful; see the notes after them.", "substrate": {"formula": "NaF", "space_group": "Fm-3m", "lattice_lengths_A": [4.546, 4.546, 4.546], "face": "(100)", "cells_in_the_ending": 1, "outer_planes_before_relaxing": "NaF, NaF at 2.3 Å", "on_the_relaxed_bare_face": "each element's outermost atom lies at a depth of 0.0 Å for F and 0.0 Å for Na", "hse06_gap_eV": 8.84, "r2scan_rvv10_gap_without_spin_orbit_coupling_eV": 7.39, "spin_orbit_coupling_included": false, "bare_ionisation_energy_eV": 8.34, "bare_electron_affinity_eV": -0.49}, "film": {"formula": "Fe3Al2Si4", "space_group": "Cmcm", "lattice_lengths_A": [3.621, 12.104, 9.961], "face": "(021)", "cells_in_the_ending": 1, "outer_planes_before_relaxing": "FeAl, Si at 0.3 Å, Si at 1.0 Å, FeAl₂ at 1.6 Å", "on_the_relaxed_bare_face": "each element's outermost atom lies at a depth of 0.0 Å for Fe, 0.2 Å for Si and 0.2 Å for Al", "note": "The lattice lengths are the unstrained crystal's, and the bare levels the strained film's.", "bare_work_function_eV": 4.39}, "fit": "2 cells of Fe₃Al₂Si₄(021) on 8 of NaF(100), with [100] along [01-3], in 82.7 Å² and 236 atoms; the film is strained by +0.5% and −2.6% in the plane and +1.0% along its normal", "values": {"electron_barrier_eV": 2.67, "hole_barrier_eV": 6.17, "work_of_separation_J_per_m2": 0.56, "shortest_distance_across_A": 1.79, "interface_dipole_eV": 2.21}, "standard_errors": {}, "definitions": {"electron_barrier_eV": "The substrate's conduction edge less the Fermi level.", "hole_barrier_eV": "The Fermi level less the substrate's valence edge.", "work_of_separation_J_per_m2": "The energy to part the interface into two relaxed slabs, with the film still strained.", "shortest_distance_across_A": "The shortest distance between an atom of the substrate and one of the film.", "interface_dipole_eV": "How far joining raises the film's levels against the substrate's, from where a common vacuum level puts them."}, "search": ["the learned potential PET-MAD, with D3's dispersion, relaxed 30 placings of 3 pairs of endings, and has a work of separation of 0.88 J/m² for this one", "NaF ends, before relaxing and in one cell of its face, in NaF, NaF at 2.3 Å", "Fe₃Al₂Si₄ ends, before relaxing and in one cell of its face, in FeAl, Si at 0.3 Å, Si at 1.0 Å, FeAl₂ at 1.6 Å"], "other_endings": ["in the same DFT with Fe₃Al₂Si₄ ending in Fe, FeSi₂ at 0.4 Å, AlSi at 0.8 Å, Si at 1.6 Å, which ranks 0.18 J/m² behind: electron barrier 3.64 eV, hole barrier 5.20 eV, dipole +1.43 eV and work of separation 0.35 J/m², with a bare work function of 4.57 eV for Fe₃Al₂Si₄ and Fe–F nearest across (its joined cell's furthest atom, of F, moved 0.88 Å)", "in the same DFT with Fe₃Al₂Si₄ ending in Si₂, Fe at 0.4 Å, Fe at 1.2 Å, FeSi₂ at 1.7 Å, which ranks 0.18 J/m² behind: electron barrier 3.58 eV, hole barrier 5.26 eV, dipole +1.81 eV and work of separation 0.33 J/m², with a bare work function of 4.89 eV for Fe₃Al₂Si₄ and Si–F nearest across (its joined cell's furthest atom, of F, moved 0.98 Å)"], "bonding": "shortest distance across 1.79 Å (Al–F, the film's atom first); contacts within 1.17 times their covalent radii and 0.7 Å of both atoms' shortest: Al–F 2.4 per nm² at 1.79–1.83 Å, Fe–Na 4.8 per nm² at 2.91–3.39 Å, Al–Na 1.2 per nm² at 3.09 Å, Si–Na 1.2 per nm² at 3.15 Å", "structure": {"cell_A": [[3.214, 6.429, 0.0], [-9.643, 6.429, 0.0], [0.0, 0.0, 48.0]], "symbols": "Na F Na F Na F Na F Na F Na F Na F Na F Na F Na F Na F Na F Na F Na F Na F Na F Na F Na F Na F Na F Na F Na F Na F Na F Na F Na F Na F Na F Na F Na F Na F Na F Na F Na F Na F Na F Na F Na F Na F Na F Na F Na F Na F Na F Na F Na F Na F Na F Na F Na F Na F Na F Na F Na F Na F Na F Na F Na F Na F Na F Na F Na F Na F Na F Si Si Fe Fe Si Si Fe Al Si Si Fe Al Al Fe Si Si Al Fe Si Si Fe Fe Si Si Fe Al Si Si Fe Al Al Fe Si Si Al Fe Si Si Fe Fe Si Si Fe Al Si Si Fe Al Al Fe Si Si Al Fe Si Si Fe Fe Si Si Fe Al Si Si Fe Al Al Fe Si Si Al Fe Si Si Fe Fe Si Si Fe Al Si Si Fe Al Al Fe Si Si Al Fe Si Si Fe Fe Si Si Fe Al Si Si Fe Al Al Fe Si Si Al Fe", "substrate_atoms": 128, "positions_from_the_learned_potential_A": [[-4.82, 8.03, 7.25], [-6.43, 6.43, 7.21], [-3.21, 9.65, 9.52], [-4.81, 8.04, 9.53], [-4.82, 8.04, 11.82], [-6.43, 9.64, 11.82], [-6.43, 6.43, 14.09], [-4.82, 8.04, 14.09], [-4.82, 8.04, 16.36], [-3.21, 6.43, 16.36], [-6.45, 6.45, 18.62], [-4.81, 8.03, 18.68], [-4.82, 8.07, 20.87], [-6.37, 6.44, 21.15], [-6.77, 6.58, 23.42], [-4.2, 8.34, 24.03], [-4.82, 11.25, 7.25], [-6.43, 9.64, 7.21], [-6.42, 6.43, 9.52], [-4.81, 11.25, 9.53], [-4.82, 11.25, 11.82], [-6.43, 12.86, 11.82], [-6.43, 9.64, 14.09], [-4.82, 11.25, 14.09], [-4.82, 11.25, 16.36], [-3.21, 9.64, 16.36], [-6.43, 9.65, 18.64], [-4.81, 11.25, 18.71], [-4.87, 11.29, 20.96], [-6.37, 9.6, 21.04], [-6.48, 9.74, 23.51], [-4.88, 11.28, 23.21], [-1.61, 4.82, 7.25], [-3.21, 3.21, 7.21], [0.01, 6.43, 9.52], [-1.6, 4.83, 9.53], [-1.61, 4.82, 11.82], [-3.21, 6.43, 11.82], [-3.21, 3.21, 14.09], [-1.61, 4.82, 14.09], [-1.61, 4.82, 16.36], [-0.0, 3.21, 16.36], [-3.23, 3.2, 18.6], [-1.64, 4.82, 18.69], [-1.65, 4.78, 20.92], [-3.31, 3.19, 20.94], [-3.31, 2.98, 23.1], [-1.93, 4.6, 23.24], [-1.61, 8.03, 7.25], [-3.21, 6.43, 7.21], [-3.21, 3.22, 9.52], [-1.6, 8.04, 9.53], [-1.61, 8.04, 11.82], [-3.21, 9.64, 11.82], [-3.21, 6.43, 14.09], [-1.61, 8.04, 14.09], [-1.61, 8.04, 16.36], [-0.0, 6.43, 16.36], [-3.22, 6.42, 18.59], [-1.63, 8.03, 18.67], [-1.63, 7.97, 20.88], [-3.27, 6.43, 21.06], [-3.14, 6.42, 23.29], [-1.46, 7.78, 23.35], [-4.82, 4.82, 7.25], [-3.21, 9.64, 7.21], [-3.21, 6.43, 9.52], [-4.81, 4.83, 9.53], [-4.82, 4.82, 11.82], [-6.43, 6.43, 11.82], [-3.21, 9.64, 14.09], [-4.82, 4.82, 14.09], [-4.82, 4.82, 16.36], [-3.21, 3.21, 16.36], [-3.22, 9.65, 18.61], [-4.84, 4.83, 18.65], [-4.84, 4.87, 20.8], [-3.16, 9.65, 21.06], [-3.16, 10.01, 23.21], [-5.08, 5.32, 23.82], [-8.04, 8.03, 7.25], [-6.43, 12.86, 7.21], [-6.42, 9.65, 9.52], [-8.03, 8.04, 9.53], [-8.04, 8.04, 11.82], [0.0, 3.21, 11.82], [0.0, 0.0, 14.09], [-8.04, 8.04, 14.09], [-8.04, 8.04, 16.36], [-6.43, 6.43, 16.36], [3.21, 6.43, 18.64], [-8.03, 8.04, 18.71], [-8.06, 8.07, 20.98], [-0.02, 0.02, 21.0], [3.19, 6.38, 23.39], [-8.1, 8.15, 23.22], [1.61, 4.82, 7.25], [0.0, 3.21, 7.21], [-9.64, 6.43, 9.52], [1.61, 4.83, 9.53], [1.61, 4.82, 11.82], [0.0, 6.43, 11.82], [0.0, 3.21, 14.09], [1.61, 4.82, 14.09], [1.61, 4.82, 16.36], [-6.43, 9.64, 16.36], [-0.01, 3.22, 18.63], [1.61, 4.81, 18.68], [1.64, 4.77, 20.92], [-0.06, 3.23, 21.0], [-0.0, 3.23, 23.38], [1.62, 4.78, 23.14], [-1.61, 1.6, 7.25], [0.0, 6.43, 7.21], [0.01, 3.22, 9.52], [-1.6, 1.61, 9.53], [-1.61, 1.61, 11.82], [-3.21, 3.21, 11.82], [0.0, 6.43, 14.09], [-1.61, 1.61, 14.09], [-1.61, 1.61, 16.36], [-0.0, 0.0, 16.36], [-0.0, 6.41, 18.62], [-1.62, 1.61, 18.67], [-1.59, 1.59, 20.9], [-0.03, 6.41, 20.94], [0.1, 6.25, 23.12], [-1.59, 1.56, 23.38], [-6.25, 11.76, 40.73], [0.67, 6.62, 40.79], [-0.5, 1.2, 40.22], [-1.21, 7.51, 39.53], [-2.37, 2.09, 39.29], [-4.85, 3.26, 39.09], [-6.61, 9.97, 39.04], [-4.29, 8.88, 38.95], [2.34, 5.83, 38.72], [-4.88, 11.14, 38.04], [-0.69, 1.31, 37.59], [0.13, 6.88, 37.46], [-2.19, 7.94, 37.32], [-2.9, 10.25, 37.16], [-8.32, 6.81, 36.74], [-4.37, 8.96, 36.01], [2.3, 5.88, 35.93], [-5.03, 11.21, 35.69], [-1.79, 1.84, 35.64], [-4.52, 3.08, 35.57], [-0.88, 7.32, 35.18], [-3.14, 10.36, 34.4], [-2.7, 8.16, 34.0], [-5.44, 9.43, 33.95], [1.02, 6.46, 33.88], [-6.32, 11.8, 33.63], [-2.85, 2.29, 33.58], [-0.5, 1.22, 32.83], [-1.09, 7.42, 32.42], [-1.85, 9.75, 32.22], [-4.17, 10.83, 32.14], [-6.53, 9.95, 31.95], [0.91, 6.51, 31.54], [-6.41, 11.87, 30.79], [-2.92, 2.35, 30.75], [-0.6, 1.27, 30.52], [-2.17, 7.94, 30.43], [-4.95, 9.22, 30.37], [-2.9, 10.22, 29.98], [-8.36, 6.82, 29.25], [-4.68, 11.07, 28.73], [2.34, 5.87, 28.61], [-4.2, 2.94, 28.68], [-1.83, 1.84, 28.5], [-3.26, 8.43, 28.41], [-0.88, 7.34, 27.68], [-3.05, 10.33, 27.22], [-5.52, 9.48, 26.96], [0.26, 0.83, 26.69], [1.12, 6.55, 26.83], [-4.28, 2.99, 26.28], [-2.07, 1.94, 25.44], [-3.46, 8.45, 25.68], [-1.02, 7.33, 25.4], [-7.86, 8.55, 40.73], [-0.94, 3.4, 40.79], [1.11, 4.41, 40.22], [-2.82, 4.29, 39.53], [-0.76, 5.3, 39.29], [-3.24, 6.48, 39.09], [-8.22, 6.76, 39.04], [-5.89, 5.66, 38.95], [0.73, 2.62, 38.72], [-6.49, 7.93, 38.04], [0.91, 4.53, 37.59], [-1.47, 3.67, 37.46], [-3.8, 4.73, 37.32], [-4.51, 7.04, 37.16], [-6.72, 10.03, 36.74], [-5.98, 5.74, 36.01], [0.69, 2.66, 35.93], [-6.64, 8.0, 35.69], [-0.19, 5.05, 35.64], [-2.91, 6.3, 35.57], [-2.48, 4.1, 35.18], [-4.74, 7.15, 34.4], [-4.3, 4.95, 34.0], [-7.04, 6.21, 33.95], [-0.58, 3.24, 33.88], [-7.93, 8.58, 33.63], [-1.25, 5.51, 33.58], [1.1, 4.43, 32.83], [-2.7, 4.21, 32.42], [-3.46, 6.54, 32.22], [-5.78, 7.62, 32.14], [-8.14, 6.73, 31.95], [-0.7, 3.3, 31.54], [-8.02, 8.66, 30.78], [-1.29, 5.56, 30.73], [1.01, 4.48, 30.51], [-3.77, 4.73, 30.44], [-6.54, 5.99, 30.38], [-4.51, 7.02, 30.0], [-6.77, 10.06, 29.21], [-6.32, 7.85, 28.76], [0.73, 2.59, 28.58], [-2.6, 6.15, 28.74], [-0.19, 5.02, 28.46], [-4.87, 5.2, 28.44], [-2.48, 4.11, 27.66], [-4.7, 7.09, 27.3], [-7.07, 6.25, 26.9], [1.82, 4.1, 26.68], [-0.58, 3.1, 26.82], [-2.72, 6.23, 26.42], [-0.3, 5.13, 25.85], [-4.88, 5.28, 25.64], [-2.4, 4.26, 25.39]], "relaxed_positions_A": [[-4.82, 8.03, 7.25], [-6.43, 6.43, 7.21], [-3.21, 9.65, 9.52], [-4.81, 8.04, 9.53], [-4.82, 8.04, 11.82], [-6.43, 9.64, 11.82], [-6.43, 6.43, 14.09], [-4.82, 8.04, 14.09], [-4.82, 8.04, 16.36], [-3.21, 6.43, 16.36], [-6.45, 6.44, 18.66], [-4.8, 8.04, 18.66], [-4.85, 8.06, 20.91], [-6.38, 6.43, 20.94], [-7.07, 6.52, 24.24], [-4.15, 8.38, 24.32], [-4.82, 11.25, 7.25], [-6.43, 9.64, 7.21], [-6.42, 6.43, 9.52], [-4.81, 11.25, 9.53], [-4.82, 11.25, 11.82], [-6.43, 12.86, 11.82], [-6.43, 9.64, 14.09], [-4.82, 11.25, 14.09], [-4.82, 11.25, 16.36], [-3.21, 9.64, 16.36], [-6.43, 9.65, 18.67], [-4.8, 11.24, 18.68], [-4.83, 11.29, 21.02], [-6.37, 9.63, 20.98], [-6.51, 9.77, 23.72], [-4.87, 11.25, 23.28], [-1.61, 4.82, 7.25], [-3.21, 3.21, 7.21], [0.01, 6.43, 9.52], [-1.6, 4.83, 9.53], [-1.61, 4.82, 11.82], [-3.21, 6.43, 11.82], [-3.21, 3.21, 14.09], [-1.61, 4.82, 14.09], [-1.61, 4.82, 16.36], [0.0, 3.21, 16.36], [-3.22, 3.2, 18.65], [-1.63, 4.83, 18.66], [-1.6, 4.8, 20.93], [-3.29, 3.25, 20.96], [-3.08, 3.04, 23.22], [-1.7, 4.76, 23.13], [-1.61, 8.03, 7.25], [-3.21, 6.43, 7.21], [-3.21, 3.22, 9.52], [-1.6, 8.04, 9.53], [-1.61, 8.04, 11.82], [-3.21, 9.64, 11.82], [-3.21, 6.43, 14.09], [-1.61, 8.04, 14.09], [-1.61, 8.04, 16.36], [0.0, 6.43, 16.36], [-3.21, 6.44, 18.65], [-1.62, 8.04, 18.68], [-1.6, 8.01, 20.99], [-3.28, 6.46, 21.09], [-3.09, 6.44, 23.44], [-1.52, 8.02, 23.29], [-4.82, 4.82, 7.25], [-3.21, 9.64, 7.21], [-3.21, 6.43, 9.52], [-4.81, 4.83, 9.53], [-4.82, 4.82, 11.82], [-6.43, 6.43, 11.82], [-3.21, 9.64, 14.09], [-4.82, 4.82, 14.09], [-4.82, 4.82, 16.36], [-3.21, 3.21, 16.36], [-3.22, 9.65, 18.66], [-4.82, 4.83, 18.63], [-4.83, 4.87, 20.83], [-3.18, 9.66, 21.07], [-3.06, 9.95, 23.3], [-5.18, 5.39, 24.16], [-8.04, 8.03, 7.25], [-6.43, 12.86, 7.21], [-6.42, 9.65, 9.52], [-8.03, 8.04, 9.53], [-8.04, 8.04, 11.82], [0.0, 3.21, 11.82], [0.0, 0.0, 14.09], [-8.04, 8.04, 14.09], [-8.04, 8.04, 16.36], [-6.43, 6.43, 16.36], [3.23, 6.43, 18.66], [-8.03, 8.04, 18.66], [-8.01, 8.04, 21.04], [0.01, -0.01, 20.93], [3.13, 6.4, 23.27], [-8.03, 8.12, 23.27], [1.61, 4.82, 7.25], [0.0, 3.21, 7.21], [-9.64, 6.43, 9.52], [1.61, 4.83, 9.53], [1.61, 4.82, 11.82], [0.0, 6.43, 11.82], [0.0, 3.21, 14.09], [1.61, 4.82, 14.09], [1.61, 4.82, 16.36], [-6.43, 9.64, 16.36], [0.01, 3.21, 18.65], [1.62, 4.82, 18.64], [1.63, 4.78, 20.95], [-0.0, 3.21, 20.91], [-0.02, 3.2, 23.39], [1.59, 4.79, 23.17], [-1.61, 1.6, 7.25], [0.0, 6.43, 7.21], [0.01, 3.22, 9.52], [-1.6, 1.61, 9.53], [-1.61, 1.61, 11.82], [-3.21, 3.21, 11.82], [0.0, 6.43, 14.09], [-1.61, 1.61, 14.09], [-1.61, 1.61, 16.36], [0.0, 0.0, 16.36], [0.0, 6.42, 18.65], [-1.61, 1.61, 18.63], [-1.58, 1.59, 20.88], [-0.01, 6.42, 20.91], [0.06, 6.34, 23.19], [-1.56, 1.54, 23.06], [-6.3, 11.7, 41.13], [0.62, 6.56, 41.2], [-0.54, 1.14, 40.63], [-1.25, 7.45, 39.93], [-2.41, 2.02, 39.7], [-4.89, 3.2, 39.5], [-6.65, 9.91, 39.45], [-4.33, 8.81, 39.36], [2.3, 5.77, 39.13], [-4.93, 11.08, 38.45], [-0.74, 1.25, 37.99], [0.09, 6.82, 37.87], [-2.24, 7.88, 37.73], [-2.95, 10.19, 37.57], [-8.37, 6.75, 37.15], [-4.41, 8.9, 36.41], [2.25, 5.82, 36.34], [-5.07, 11.15, 36.09], [-1.84, 1.78, 36.04], [-4.57, 3.02, 35.98], [-0.92, 7.26, 35.59], [-3.18, 10.3, 34.81], [-2.74, 8.1, 34.41], [-5.48, 9.36, 34.36], [0.98, 6.39, 34.29], [-6.36, 11.74, 34.04], [-2.9, 2.23, 33.99], [-0.55, 1.16, 33.23], [-1.14, 7.36, 32.82], [-1.89, 9.69, 32.63], [-4.22, 10.77, 32.55], [-6.58, 9.89, 32.36], [0.87, 6.45, 31.95], [-6.44, 11.8, 31.17], [-2.97, 2.29, 31.12], [-0.65, 1.21, 30.92], [-2.23, 7.88, 30.83], [-4.98, 9.15, 30.76], [-2.94, 10.17, 30.37], [-8.39, 6.78, 29.62], [-4.73, 11.01, 29.12], [2.31, 5.8, 28.98], [-4.23, 2.87, 29.06], [-1.87, 1.76, 28.86], [-3.3, 8.38, 28.8], [-0.9, 7.28, 28.04], [-3.1, 10.28, 27.62], [-5.54, 9.42, 27.32], [0.24, 0.79, 27.07], [1.07, 6.43, 27.18], [-4.38, 2.95, 26.65], [-2.17, 1.91, 26.02], [-3.5, 8.43, 25.99], [-0.98, 7.27, 25.79], [-7.91, 8.49, 41.13], [-0.99, 3.34, 41.2], [1.07, 4.35, 40.63], [-2.86, 4.23, 39.93], [-0.81, 5.24, 39.7], [-3.28, 6.41, 39.5], [-8.26, 6.7, 39.45], [-5.94, 5.6, 39.36], [0.69, 2.55, 39.13], [-6.54, 7.86, 38.45], [0.87, 4.47, 37.99], [-1.52, 3.61, 37.87], [-3.85, 4.67, 37.73], [-4.56, 6.98, 37.57], [-6.76, 9.96, 37.15], [-6.02, 5.68, 36.41], [0.65, 2.6, 36.34], [-6.68, 7.94, 36.09], [-0.23, 4.99, 36.04], [-2.96, 6.23, 35.98], [-2.53, 4.04, 35.59], [-4.79, 7.08, 34.81], [-4.35, 4.89, 34.41], [-7.09, 6.15, 34.36], [-0.63, 3.18, 34.29], [-7.97, 8.52, 34.04], [-1.29, 5.45, 33.99], [1.06, 4.37, 33.23], [-2.75, 4.15, 32.82], [-3.5, 6.48, 32.63], [-5.82, 7.55, 32.55], [-8.19, 6.67, 32.36], [-0.74, 3.24, 31.95], [-8.05, 8.59, 31.18], [-1.34, 5.5, 31.12], [0.95, 4.42, 30.92], [-3.82, 4.67, 30.82], [-6.59, 5.94, 30.76], [-4.55, 6.95, 30.39], [-6.8, 10.0, 29.61], [-6.34, 7.79, 29.14], [0.66, 2.56, 29.0], [-2.6, 6.1, 29.08], [-0.24, 4.97, 28.84], [-4.9, 5.14, 28.8], [-2.54, 4.06, 28.08], [-4.72, 7.05, 27.67], [-7.08, 6.19, 27.31], [1.77, 4.01, 27.09], [-0.61, 3.1, 27.19], [-2.75, 6.19, 26.74], [-0.41, 5.08, 26.17], [-4.91, 5.24, 25.96], [-2.51, 4.14, 25.86]], "largest_force_eV_per_A": 0.058}, "notes_on_the_results": {"warnings": ["The joined cell has rearranged, moving an atom of F in NaF by 1.4 Å, and another search could end elsewhere."]}, "run_times": ["structure search with the learned potential PET-MAD and D3 (236 atoms): 646 s on 16 vCPUs (AMD EPYC).", "r²SCAN+rVV10 potentials and edges of a bulk crystal in our DFT code (2 atoms): 4 s on 16 vCPUs (AMD EPYC).", "HSE06 band edges of a bulk crystal in our DFT code (2 atoms): 6 s on 16 vCPUs (AMD EPYC).", "r²SCAN+rVV10 relaxation of a slab in our DFT code (236 atoms): 2,167 s on 16 vCPUs (AMD EPYC).", "r²SCAN+rVV10 single point of a slab in our DFT code, 3 runs (236 atoms): 403 to 538 s each on 60 vCPUs (Intel Xeon).", "r²SCAN+rVV10 relaxation of a slab in our DFT code, 7 runs (108 to 236 atoms): 89 to 1,334 s each on 16 vCPUs (AMD EPYC, Intel Xeon).", "r²SCAN+rVV10 single point of a slab in our DFT code, 4 runs (108 to 128 atoms): 134 to 263 s each on 16 vCPUs (AMD EPYC, Intel Xeon)."]}